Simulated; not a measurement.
{"series": "Wet etching by F⁻, with 1 further water molecule: Si–OSiH₃, with OH or CH₃ on the centre", "what_changes": "the number of CH₃ groups on the centre", "about": "These values are gathered from the members' own records, and the series may have further members that aren't given here. A pair of members is compared in the methods that have both. The methods disagree on it if two put it in opposite orders, each by more than any stated margin, and it's otherwise too close to tell if one is within that margin. Signs are counted likewise. A percentage is null where the mean size is within the margin. Agreement between methods doesn't show that they're right.", "quantities": [{"quantity": "the free-energy barrier at 25 °C, in kJ/mol, as the largest rise from the separate reactants, their complex or an intermediate", "methods_and_checks": ["Each cluster is a free molecule, whose name gives the bond that breaks after a dash, or as atoms 1 and 2 of its SMILES, and one step's rate isn't a film's etch rate. The functionals' values are def2-TZVPD single points by PySCF 2.15.1, in SMD water unless another continuum is named, on B3LYP-D4's structures, which a learned potential proposed, and with B3LYP-D4's vibrations. Any CCSD(T) is Psi4 1.11's DLPNO, with MP2's correction to the basis limit and ωB97M-V's solvation. The separate reactants are the cluster alone, and the etchant with its waters, each at 1 mol/L but for water, which is pure. Every method's barrier is along the path whose top is the lowest found by ωB97M-V, though it may start from a minimum beside that path, and every method's highest free energy is on that same path, which needn't be the lowest by the other methods. These calculations missed their check against measurements. ωB97M-V's barriers are 13 kJ/mol (17%) off on average for molecules in water, and order 49 of 53 clearly different pairs rightly, but its differences are about as far off as the measured ones are large. Against films' etch rates it's 27 kJ/mol (30%) off for Si, Ge and their compounds, and 44 (54%) too low for metals' oxides. It orders only 24 of 35 clear pairs of films rightly, and wrongly makes nitride faster than silica in dilute HF, and Ge slower than Si in H₂O₂.", "The continuum alone hydrates a small ion too weakly, so with few waters the separate reactants lie too high, by tens of kJ/mol where there are none, and the levels above them are too low. The barrier can still be much higher, with so little water to carry a proton or hydrate the group that leaves."], "members": [{"member": "Si(OH)₃–OSiH₃", "note": "Associative.", "ωB97M-V": 39.7, "PBE0-D3(BJ)": 43.4, "r²SCAN-D4": 37.0, "LC-ωPBE-D3(BJ)": 45.8, "CCSD(T)": 39.7, "ωB97M-V in C-PCM": 38.4}, {"member": "Si(CH₃)(OH)₂–OSiH₃", "note": "Associative.", "ωB97M-V": 39.5, "PBE0-D3(BJ)": 46.3, "r²SCAN-D4": 41.9, "LC-ωPBE-D3(BJ)": 47.1, "CCSD(T)": 36.7, "ωB97M-V in C-PCM": 42.2}], "agreement": {"margin": 4.0, "all methods": {"on_each_member's_sign": {"agree": 2, "disagree": 0}, "on_each_pair's_order": {"agree": 0, "disagree": 0, "too_close_to_tell": 1}}, "PBE0-D3(BJ) against ωB97M-V": {"on_each_member's_sign": {"agree": 2, "disagree": 0}, "on_each_pair's_order": {"agree": 0, "disagree": 0, "too_close_to_tell": 1}, "mean_difference": 5.25, "mean_absolute_difference_as_percent_of_the_mean_size": 13.3, "mean_absolute_difference_in_changes_between_members_as_percent_of_their_mean_size": null}, "r²SCAN-D4 against ωB97M-V": {"on_each_member's_sign": {"agree": 2, "disagree": 0}, "on_each_pair's_order": {"agree": 0, "disagree": 0, "too_close_to_tell": 1}, "mean_difference": -0.15, "mean_absolute_difference_as_percent_of_the_mean_size": 6.4, "mean_absolute_difference_in_changes_between_members_as_percent_of_their_mean_size": null}, "LC-ωPBE-D3(BJ) against ωB97M-V": {"on_each_member's_sign": {"agree": 2, "disagree": 0}, "on_each_pair's_order": {"agree": 0, "disagree": 0, "too_close_to_tell": 1}, "mean_difference": 6.85, "mean_absolute_difference_as_percent_of_the_mean_size": 17.3, "mean_absolute_difference_in_changes_between_members_as_percent_of_their_mean_size": null}, "CCSD(T) against ωB97M-V": {"on_each_member's_sign": {"agree": 2, "disagree": 0}, "on_each_pair's_order": {"agree": 0, "disagree": 0, "too_close_to_tell": 1}, "mean_difference": -1.4, "mean_absolute_difference_as_percent_of_the_mean_size": 3.5, "mean_absolute_difference_in_changes_between_members_as_percent_of_their_mean_size": null}, "ωB97M-V in C-PCM against ωB97M-V": {"on_each_member's_sign": {"agree": 2, "disagree": 0}, "on_each_pair's_order": {"agree": 0, "disagree": 0, "too_close_to_tell": 1}, "mean_difference": 0.7, "mean_absolute_difference_as_percent_of_the_mean_size": 5.1, "mean_absolute_difference_in_changes_between_members_as_percent_of_their_mean_size": null}}}, {"quantity": "the path's highest free energy above the separate reactants at 25 °C, in kJ/mol", "methods_and_checks": ["Each cluster is a free molecule, whose name gives the bond that breaks after a dash, or as atoms 1 and 2 of its SMILES, and one step's rate isn't a film's etch rate. The functionals' values are def2-TZVPD single points by PySCF 2.15.1, in SMD water unless another continuum is named, on B3LYP-D4's structures, which a learned potential proposed, and with B3LYP-D4's vibrations. Any CCSD(T) is Psi4 1.11's DLPNO, with MP2's correction to the basis limit and ωB97M-V's solvation. The separate reactants are the cluster alone, and the etchant with its waters, each at 1 mol/L but for water, which is pure. Every method's barrier is along the path whose top is the lowest found by ωB97M-V, though it may start from a minimum beside that path, and every method's highest free energy is on that same path, which needn't be the lowest by the other methods. These calculations missed their check against measurements. ωB97M-V's barriers are 13 kJ/mol (17%) off on average for molecules in water, and order 49 of 53 clearly different pairs rightly, but its differences are about as far off as the measured ones are large. Against films' etch rates it's 27 kJ/mol (30%) off for Si, Ge and their compounds, and 44 (54%) too low for metals' oxides. It orders only 24 of 35 clear pairs of films rightly, and wrongly makes nitride faster than silica in dilute HF, and Ge slower than Si in H₂O₂.", "The continuum alone hydrates a small ion too weakly, so with few waters the separate reactants lie too high, by tens of kJ/mol where there are none, and the levels above them are too low. The barrier can still be much higher, with so little water to carry a proton or hydrate the group that leaves."], "members": [{"member": "Si(OH)₃–OSiH₃", "ωB97M-V": 20.8, "PBE0-D3(BJ)": 21.8, "r²SCAN-D4": 10.5, "LC-ωPBE-D3(BJ)": 32.3, "CCSD(T)": 18.8, "ωB97M-V in C-PCM": 17.9}, {"member": "Si(CH₃)(OH)₂–OSiH₃", "ωB97M-V": 23.9, "PBE0-D3(BJ)": 26.9, "r²SCAN-D4": 17.5, "LC-ωPBE-D3(BJ)": 34.7, "CCSD(T)": 21.7, "ωB97M-V in C-PCM": 24.6}], "agreement": {"margin": 4.0, "all methods": {"on_each_member's_sign": {"agree": 2, "disagree": 0}, "on_each_pair's_order": {"agree": 0, "disagree": 0, "too_close_to_tell": 1}}, "PBE0-D3(BJ) against ωB97M-V": {"on_each_member's_sign": {"agree": 2, "disagree": 0}, "on_each_pair's_order": {"agree": 0, "disagree": 0, "too_close_to_tell": 1}, "mean_difference": 2.0, "mean_absolute_difference_as_percent_of_the_mean_size": 8.9, "mean_absolute_difference_in_changes_between_members_as_percent_of_their_mean_size": null}, "r²SCAN-D4 against ωB97M-V": {"on_each_member's_sign": {"agree": 2, "disagree": 0}, "on_each_pair's_order": {"agree": 0, "disagree": 0, "too_close_to_tell": 1}, "mean_difference": -8.35, "mean_absolute_difference_as_percent_of_the_mean_size": 37.4, "mean_absolute_difference_in_changes_between_members_as_percent_of_their_mean_size": null}, "LC-ωPBE-D3(BJ) against ωB97M-V": {"on_each_member's_sign": {"agree": 2, "disagree": 0}, "on_each_pair's_order": {"agree": 0, "disagree": 0, "too_close_to_tell": 1}, "mean_difference": 11.2, "mean_absolute_difference_as_percent_of_the_mean_size": 49.9, "mean_absolute_difference_in_changes_between_members_as_percent_of_their_mean_size": null}, "CCSD(T) against ωB97M-V": {"on_each_member's_sign": {"agree": 2, "disagree": 0}, "on_each_pair's_order": {"agree": 0, "disagree": 0, "too_close_to_tell": 1}, "mean_difference": -2.1, "mean_absolute_difference_as_percent_of_the_mean_size": 9.4, "mean_absolute_difference_in_changes_between_members_as_percent_of_their_mean_size": null}, "ωB97M-V in C-PCM against ωB97M-V": {"on_each_member's_sign": {"agree": 2, "disagree": 0}, "on_each_pair's_order": {"agree": 0, "disagree": 0, "too_close_to_tell": 1}, "mean_difference": -1.1, "mean_absolute_difference_as_percent_of_the_mean_size": 8.1, "mean_absolute_difference_in_changes_between_members_as_percent_of_their_mean_size": null}}}]}